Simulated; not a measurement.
{"material": "amorphous Si₄₂Mg₂₆Al₂₅Ta₇ oxide", "family": "silicate, aluminate and oxynitride glasses", "design": {"Al": 25, "Mg": 26, "Sr": 0, "La": 0, "Y": 0, "Sc": 0, "Ta": 7, "Ti": 0, "nitrogen": 0}, "nominal_atomic_percent": {"Si": 15.85, "Mg": 9.81, "Al": 9.43, "Ta": 2.64, "O": 62.26}, "method": "One small cell of this glass, which a learned potential quenched from the melt. r²SCAN in the DFT code relaxed the atoms without spin, in a cell whose volume the potential had set, and HSE06 was run on the result. A gap lies between a cell's highest filled and lowest empty levels at Γ, so tail and defect states count. The formation energy is from the elements' crystals and O₂ and N₂ molecules, with no correction. The quench is many orders of magnitude faster than any real melt's, and the glass has no hydrogen or pores, so a deposited film may be denser or lighter. This composition may crystallise or unmix when it is really melted.", "check_against_measurements": "None of these values has been checked against measurements.", "atoms_in_the_cell": {"Al": 8, "Mg": 8, "O": 51, "Si": 13, "Ta": 2}, "shows_crystalline_order": false, "formation_energy_ev_per_atom": -2.994, "r2scan_gap_ev": 4.182, "hse06_gap_ev": 5.384, "relaxation": {"converged": true, "steps": 6, "energy_change_ev": -0.08, "largest_force_left_ev_per_angstrom": 0.027}, "structure_from_the_learned_potential": {"cubic_cell_side_angstrom": 10.248, "positions_angstrom": {"Al": [[8.981, 9.85, 3.478], [7.065, 3.178, 3.135], [8.546, 1.922, 0.373], [9.734, 6.141, 6.431], [0.112, 9.297, 5.829], [7.066, 5.85, 7.855], [7.492, 7.864, 5.451], [3.077, 4.011, 0.647]], "Mg": [[3.689, 9.722, 5.403], [3.563, 6.666, 4.228], [4.066, 3.416, 3.484], [5.15, 9.677, 10.085], [10.111, 7.027, 3.323], [8.788, 4.953, 1.012], [6.59, 3.001, 6.459], [4.021, 7.363, 1.069]], "O": [[4.448, 3.151, 1.342], [9.572, 5.553, 4.733], [2.282, 8.113, 8.323], [7.533, 6.22, 9.504], [5.484, 5.817, 7.165], [7.304, 10.138, 3.242], [6.036, 4.564, 2.997], [0.118, 5.875, 1.618], [9.894, 8.764, 2.376], [5.434, 0.593, 1.475], [5.771, 7.914, 0.43], [1.744, 10.027, 5.737], [0.747, 7.422, 6.385], [4.79, 6.763, 2.723], [4.586, 0.645, 6.822], [6.38, 9.092, 5.906], [3.312, 8.981, 0.311], [0.238, 3.167, 4.752], [2.546, 0.471, 8.823], [6.085, 9.413, 8.481], [7.167, 1.13, 6.932], [5.799, 2.007, 3.599], [2.79, 5.827, 0.683], [4.607, 3.421, 7.095], [2.776, 1.994, 4.048], [7.427, 6.419, 1.756], [8.753, 3.803, 2.712], [7.772, 3.414, 4.881], [7.563, 4.121, 7.79], [10.003, 4.964, 7.682], [10.036, 0.528, 4.52], [8.293, 0.918, 9.262], [0.677, 9.274, 10.121], [9.452, 9.927, 7.17], [2.132, 2.271, 6.787], [1.896, 6.649, 3.2], [2.152, 4.07, 2.188], [9.084, 8.454, 4.778], [5.11, 1.703, 9.462], [7.029, 2.563, 1.15], [9.329, 0.683, 1.366], [9.142, 3.488, 9.882], [3.307, 7.822, 5.79], [9.449, 2.349, 7.457], [2.84, 3.256, 9.358], [8.113, 6.808, 6.766], [4.02, 4.88, 4.999], [8.412, 8.507, 0.295], [6.908, 6.789, 4.266], [4.625, 9.785, 3.75], [2.825, 5.712, 7.201]], "Si": [[5.778, 0.404, 3.137], [9.115, 3.751, 8.233], [9.204, 4.002, 4.3], [6.033, 10.114, 7.085], [7.256, 7.37, 0.365], [4.208, 4.977, 6.617], [9.661, 9.383, 0.87], [2.338, 7.271, 6.952], [6.257, 6.159, 2.968], [5.487, 2.074, 0.743], [2.175, 9.266, 9.473], [1.682, 5.63, 1.948], [8.648, 0.934, 7.715]], "Ta": [[3.469, 2.005, 8.118], [1.384, 1.674, 5.13]]}}, "structure_relaxed_by_dft": {"cubic_cell_side_angstrom": 10.248, "positions_angstrom": {"Al": [[8.997, 9.88, 3.457], [7.056, 3.186, 3.143], [8.537, 1.924, 0.381], [9.751, 6.126, 6.425], [0.108, 9.33, 5.807], [7.068, 5.859, 7.846], [7.505, 7.863, 5.444], [3.05, 3.982, 0.661]], "Mg": [[3.696, 9.717, 5.419], [3.58, 6.685, 4.218], [4.07, 3.402, 3.506], [5.134, 9.68, 10.076], [10.123, 7.045, 3.327], [8.785, 4.975, 1.01], [6.591, 2.98, 6.465], [4.006, 7.343, 1.034]], "O": [[4.436, 3.149, 1.36], [9.573, 5.543, 4.718], [2.269, 8.131, 8.302], [7.531, 6.23, 9.505], [5.494, 5.841, 7.137], [7.309, 10.16, 3.248], [6.031, 4.57, 2.999], [0.118, 5.885, 1.613], [9.908, 8.775, 2.359], [5.426, 0.595, 1.489], [5.765, 7.923, 0.434], [1.747, 10.055, 5.741], [0.764, 7.396, 6.356], [4.785, 6.767, 2.698], [4.601, 0.645, 6.835], [6.397, 9.091, 5.911], [3.295, 8.975, 0.295], [0.255, 3.164, 4.699], [2.556, 0.473, 8.803], [6.096, 9.394, 8.489], [7.177, 1.122, 6.957], [5.785, 2.019, 3.624], [2.787, 5.798, 0.695], [4.614, 3.432, 7.101], [2.791, 1.944, 4.081], [7.425, 6.429, 1.752], [8.738, 3.808, 2.704], [7.777, 3.409, 4.883], [7.564, 4.122, 7.795], [10.021, 4.936, 7.668], [10.034, 0.534, 4.532], [8.303, 0.899, 9.286], [0.664, 9.323, 10.105], [9.456, 9.913, 7.179], [2.134, 2.304, 6.796], [1.906, 6.613, 3.202], [2.096, 4.034, 2.176], [9.101, 8.448, 4.757], [5.087, 1.689, 9.473], [7.015, 2.572, 1.146], [9.309, 0.69, 1.394], [9.148, 3.491, 9.884], [3.327, 7.818, 5.792], [9.449, 2.332, 7.466], [2.833, 3.242, 9.361], [8.136, 6.801, 6.761], [4.025, 4.887, 4.992], [8.4, 8.525, 0.299], [6.884, 6.779, 4.279], [4.629, 9.791, 3.773], [2.847, 5.716, 7.211]], "Si": [[5.772, 0.411, 3.153], [9.115, 3.739, 8.228], [9.202, 3.995, 4.293], [6.04, 10.107, 7.104], [7.246, 7.387, 0.364], [4.222, 4.986, 6.606], [9.652, 9.4, 0.864], [2.348, 7.264, 6.944], [6.254, 6.17, 2.963], [5.47, 2.066, 0.746], [2.162, 9.277, 9.457], [1.671, 5.607, 1.953], [8.652, 0.915, 7.734]], "Ta": [[3.472, 2.007, 8.111], [1.386, 1.684, 5.149]]}}, "run_times": ["a learned potential's quench at 7 K/ps in LAMMPS, 4 melts to a run, 4 runs (397 to 400 atoms): 2,793 to 4,945 s each on 4 vCPUs (AMD EPYC, Intel Xeon).", "a learned potential's quench of 6 small cells in LAMMPS (82 atoms): 318 s on 4 vCPUs (AMD EPYC).", "r²SCAN relaxation, 6 runs (80 to 82 atoms): 23 to 83 s each on 16 vCPUs (AMD EPYC, Intel Xeon).", "r²SCAN single point, 6 runs (80 to 82 atoms): 6 to 11 s each on 16 vCPUs (AMD EPYC, Intel Xeon).", "HSE06 single point, 6 runs (80 to 82 atoms): 13 to 26 s each on 16 vCPUs (AMD EPYC, Intel Xeon)."]}